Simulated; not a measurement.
{"material": "F-43m HoAuSn(110) on R-3m Ba₃V₂O₈(01-12)", "family": "junctions of semiconductors and insulators", "design": {"substrate": "Ba3V2O8", "film": "HoAuSn", "fit": 1}, "method": "One abrupt interface between two stoichiometric slabs in vacuum, at 0 K, with the film strained to the substrate. Indices are on the axes of each space group's standard setting. Each crystal was relaxed beforehand in r²SCAN+rVV10 in VASP. The learned potential PET-MAD ranked its faces and endings, and with D3 chose the arrangement, and but for magnetic metals and some other magnets set the film's thinning and inner displacements and each slab's far face, which DFT holds as they are. r²SCAN+rVV10 in our DFT code (PAW, 480 eV, dipole correction) relaxed up to 6 Å on each side of the interface, and the same atoms of each slab alone, for up to three pairs of endings. The values are those of the pair with the highest work of separation less the cost of its two cuts, which is the potential's less what the bare slabs gain in DFT. Band edges are those of the unstrained bulk crystals in HSE06, plus any spin–orbit shift from r²SCAN in VASP, lined up by the atoms' potentials in each slab's middle, and followed to the interface along any field there.", "check_against_measurements": {"summary": "The valence offsets were compared with published measurements on 103 pairs, whatever face was measured, and the conduction offsets on 40, many of them derived from measured gaps. They were 0.91 and 0.93 eV off (root mean square). Half of the valence offsets were within 0.38 eV, but 19 missed by over 1 eV, and the worst by 3.9 eV. Sorted afterwards, those with a face that is said to be made neutral by a partly filled plane, or with a warning of a field, did no better than predicting no change, and those with a gap of over 6 eV were about 1.2 eV off. The work and the dipole are unchecked. About a fifth of the library was added after this comparison: most of its magnets, ordered alloys and semimetals, every crystal of over 24 atoms, and those with Pr, Nd or a noble gas.", "properties": {"valence offset": {"bar": "missed, with a mean error in a change of 0.92 eV, against a bar of 0.35 and 1.76 for predicting no change", "least_change_taken_as_resolved": "0.95 eV"}, "conduction offset": {"bar": "missed, with a mean error in a change of 0.70 eV, against a bar of 0.35 and 1.42 for predicting no change", "least_change_taken_as_resolved": "0.95 eV"}}}, "known_limit": "Where our DFT code holds a lanthanide's 4f shell in the core, it uses pslibrary's PAW files with an added f projector. That projector was set by agreement with VASP, so a repeat in VASP isn't wholly independent. Our DFT code often warns that a k-mesh, which is shifted off Γ, lacks the crystal's symmetry. For 107 bulk crystals with that warning, the HSE06 gaps were within 0.1 eV of VASP's. Its effect on the slabs is untested.", "warnings": ["The 4f electrons of Ho are held in the core, as for a trivalent atom, by pslibrary's PAW files with an added f projector that was set by agreement with VASP.", "Nothing tests how far the two crystals would react in time, or whether this interface could be grown. Other faces, endings or oxygen contents can give very different values."], "caution": "Some of these results are doubtful; see the notes after them.", "substrate": {"formula": "Ba3V2O8", "space_group": "R-3m", "lattice_lengths_A": [5.751, 5.751, 21.286], "face": "(01-12)", "cells_in_the_ending": 1, "outer_planes_before_relaxing": "BaO, O at 0.5 Å, V at 1.2 Å, BaO₄ at 2.1 Å", "on_the_relaxed_bare_face": "each element's outermost atom lies at a depth of 0.0 Å for O, 0.6 Å for Ba and 1.3 Å for V", "hse06_gap_eV": 5.34, "r2scan_rvv10_gap_without_spin_orbit_coupling_eV": 4.16, "spin_orbit_coupling_included": true, "bare_ionisation_energy_eV": 6.83, "bare_electron_affinity_eV": 1.49}, "film": {"formula": "HoAuSn", "space_group": "F-43m", "lattice_lengths_A": [6.638, 6.638, 6.638], "face": "(110)", "cells_in_the_ending": 1, "outer_planes_before_relaxing": "HoAuSn, HoAuSn at 2.3 Å", "on_the_relaxed_bare_face": "each element's outermost atom lies at a depth of 0.0 Å for Sn, 0.3 Å for Ho and 0.3 Å for Au", "note": "The lattice lengths are the unstrained crystal's, and the bare levels the strained film's.", "hse06_gap_eV": 0.04, "r2scan_rvv10_gap_without_spin_orbit_coupling_eV": 0.12, "spin_orbit_coupling_included": true, "bare_ionisation_energy_eV": 3.94, "bare_electron_affinity_eV": 3.9}, "fit": "3 cells of HoAuSn(110) on 2 of Ba₃V₂O₈(01-12), with [1-1-2] along [01-1-1], in 90.1 Å² and 194 atoms; the film is strained by +0.0% and −3.6% in the plane and +1.7% along its normal", "values": {"valence_offset_eV": 4.56, "conduction_offset_eV": -0.75, "work_of_separation_J_per_m2": 1.05, "shortest_distance_across_A": 2.2, "interface_dipole_eV": 1.66, "alignment": "straddling (type I), with the lower conduction edge in HoAuSn and the higher valence edge in HoAuSn"}, "standard_errors": {}, "definitions": {"valence_offset_eV": "The film's valence edge less the substrate's.", "conduction_offset_eV": "The film's conduction edge less the substrate's.", "work_of_separation_J_per_m2": "The energy to part the interface into two relaxed slabs, with the film still strained.", "shortest_distance_across_A": "The shortest distance between an atom of the substrate and one of the film.", "interface_dipole_eV": "How far joining raises the film's levels against the substrate's, from where a common vacuum level puts them."}, "search": ["the learned potential PET-MAD, with D3's dispersion, relaxed 32 placings, and has a work of separation of 1.02 J/m² for this one", "Ba₃V₂O₈ ends, before relaxing and in one cell of its face, in BaO, O at 0.5 Å, V at 1.2 Å, BaO₄ at 2.1 Å", "HoAuSn ends, before relaxing and in one cell of its face, in HoAuSn, HoAuSn at 2.3 Å", "the potential has no spin, and was given Y in place of Ho"], "other_endings": [], "bonding": "shortest distance across 2.20 Å (Ho–O, the film's atom first); contacts within 1.17 times their covalent radii and 0.7 Å of both atoms' shortest: Ho–O 4.4 per nm² at 2.20–2.42 Å, Au–Ba 2.2 per nm² at 3.06–3.31 Å, Sn–Ba 2.2 per nm² at 3.62–3.98 Å", "structure": {"cell_A": [[0.0, 7.834, 0.0], [-11.502, 0.0, 0.0], [0.0, 0.0, 56.0]], "symbols": "O Ba O V O O Ba O O V O Ba O O Ba O V O O Ba O O V O Ba O O Ba O V O O Ba O O V O Ba O O Ba O V O O Ba O O V O Ba O O Ba O V O O Ba O O V O Ba O O Ba O V O O Ba O O V O Ba O O Ba O V O O Ba O O V O Ba O O Ba O V O O Ba O O V O Ba O Ho Au Sn Ho Au Sn Ho Au Sn Ho Au Sn Ho Au Sn Ho Au Sn Ho Au Sn Ho Au Sn Ho Au Sn Ho Au Sn Ho Au Sn Ho Au Sn Ho Au Sn Ho Au Sn Ho Au Sn Ho Au Sn Ho Au Sn Ho Au Sn Ho Au Sn Ho Au Sn Ho Au Sn Ho Au Sn Ho Au Sn Ho Au Sn Ho Au Sn Ho Au Sn Ho Au Sn Ho Au Sn Ho Au Sn Ho Au Sn", "substrate_atoms": 104, "positions_from_the_learned_potential_A": [[-5.76, 6.18, 7.03], [-2.88, 5.49, 7.6], [-5.78, 1.03, 7.84], [-5.76, 7.28, 8.32], [-4.29, 3.85, 9.13], [-1.46, 3.85, 9.13], [-2.87, 1.53, 9.36], [-1.45, 7.01, 9.29], [-4.3, 7.02, 9.27], [-5.75, 3.64, 10.01], [-11.5, 2.11, 10.77], [-2.87, 5.39, 11.12], [-5.75, 4.82, 11.25], [-2.88, 0.28, 11.69], [-5.75, 7.56, 11.84], [-2.87, 3.01, 12.18], [-2.88, 1.48, 12.91], [-1.48, 5.93, 13.6], [-4.27, 5.93, 13.6], [-5.75, 3.61, 13.75], [-4.27, 1.3, 13.89], [-1.48, 1.3, 13.89], [-2.88, 5.74, 14.58], [-2.88, 4.2, 15.3], [-0.0, 7.49, 15.59], [-2.88, 6.95, 15.8], [-5.75, 2.38, 16.2], [-2.88, 1.84, 16.41], [-5.75, 5.14, 16.7], [-5.75, 3.59, 17.42], [-4.35, 0.2, 18.11], [-1.4, 0.2, 18.11], [-2.88, 5.72, 18.26], [-1.4, 3.41, 18.4], [-4.35, 3.41, 18.4], [-5.75, 0.02, 19.09], [-0.02, 6.32, 19.83], [-2.86, 1.76, 20.03], [-5.8, 1.2, 20.37], [-2.89, 4.46, 20.66], [-5.73, 3.97, 20.76], [-2.82, 7.2, 21.22], [-2.88, 5.63, 21.9], [-1.36, 2.36, 22.69], [-4.21, 2.38, 22.62], [-5.48, 7.81, 22.74], [-4.34, 5.47, 22.77], [-1.45, 5.37, 22.8], [-2.8, 2.14, 23.6], [-2.83, 0.53, 24.01], [-0.02, 3.96, 24.52], [-2.8, 3.28, 24.95], [-0.01, 6.18, 7.03], [-8.63, 5.49, 7.6], [-0.03, 1.03, 7.84], [-0.01, 7.28, 8.32], [-10.04, 3.85, 9.13], [-7.21, 3.85, 9.13], [-8.62, 1.53, 9.36], [-7.2, 7.01, 9.29], [-10.05, 7.02, 9.27], [-11.5, 3.64, 10.01], [-5.75, 2.11, 10.77], [-8.62, 5.39, 11.12], [-0.0, 4.82, 11.25], [-8.63, 0.28, 11.69], [-11.5, 7.56, 11.84], [-8.62, 3.01, 12.18], [-8.63, 1.48, 12.91], [-7.23, 5.93, 13.6], [-10.03, 5.93, 13.6], [0.0, 3.61, 13.75], [-10.03, 1.3, 13.89], [-7.23, 1.3, 13.89], [-8.63, 5.74, 14.58], [-8.63, 4.2, 15.3], [-5.75, 7.49, 15.59], [-8.63, 6.95, 15.8], [0.0, 2.38, 16.2], [-8.63, 1.84, 16.41], [-11.5, 5.14, 16.7], [0.0, 3.59, 17.42], [-10.1, 0.2, 18.11], [-7.15, 0.2, 18.11], [-8.63, 5.72, 18.26], [-7.15, 3.41, 18.4], [-10.1, 3.41, 18.4], [0.0, 0.02, 19.09], [-5.72, 6.31, 19.79], [-8.64, 1.66, 20.08], [-11.47, 1.22, 20.34], [-8.55, 4.32, 20.89], [-0.0, 3.95, 20.81], [-8.64, 7.09, 21.15], [-8.62, 5.63, 22.02], [-7.2, 1.88, 23.86], [-9.85, 1.41, 23.39], [-0.28, 7.67, 22.64], [-10.09, 5.44, 22.88], [-7.19, 5.57, 22.98], [-8.68, 1.49, 24.58], [-8.57, 0.14, 25.75], [-5.67, 3.9, 24.32], [-9.47, 2.62, 25.77], [-2.88, 0.1, 48.75], [-1.99, 5.16, 48.79], [-4.78, 5.2, 48.97], [-2.88, 4.05, 46.39], [-1.91, 1.39, 46.36], [-0.93, 6.6, 46.38], [-2.89, 0.11, 43.96], [-1.92, 5.29, 43.96], [-4.79, 5.28, 43.96], [-2.89, 4.02, 41.57], [-1.92, 1.37, 41.57], [-0.95, 6.58, 41.57], [-2.89, 0.11, 39.19], [-1.92, 5.29, 39.19], [-4.79, 5.28, 39.19], [-2.89, 4.02, 36.8], [-1.92, 1.37, 36.8], [-0.95, 6.58, 36.8], [-2.89, 0.11, 34.41], [-1.92, 5.29, 34.41], [-4.79, 5.28, 34.41], [-2.89, 4.02, 32.03], [-1.92, 1.37, 32.03], [-0.95, 6.58, 32.03], [-2.91, 0.13, 29.6], [-1.95, 5.29, 29.57], [-4.79, 5.3, 29.63], [-2.96, 3.91, 27.09], [-1.81, 1.29, 27.31], [-1.26, 6.53, 26.92], [-6.72, 2.72, 48.75], [-5.83, 7.77, 48.79], [-8.62, 7.81, 48.97], [-6.72, 6.66, 46.39], [-5.74, 4.0, 46.36], [-4.77, 1.38, 46.38], [-6.72, 2.72, 43.96], [-5.75, 0.07, 43.96], [-8.62, 0.05, 43.96], [-6.72, 6.64, 41.57], [-5.75, 3.98, 41.57], [-4.79, 1.36, 41.57], [-6.72, 2.72, 39.19], [-5.75, 0.07, 39.19], [-8.62, 0.05, 39.19], [-6.72, 6.64, 36.8], [-5.75, 3.98, 36.8], [-4.79, 1.36, 36.8], [-6.72, 2.72, 34.41], [-5.75, 0.07, 34.41], [-8.62, 0.05, 34.41], [-6.72, 6.64, 32.03], [-5.75, 3.98, 32.03], [-4.79, 1.36, 32.03], [-6.69, 2.67, 29.69], [-5.77, 0.04, 29.56], [-8.62, 0.03, 29.7], [-7.12, 6.9, 27.12], [-5.8, 4.05, 27.39], [-4.82, 1.25, 27.09], [-10.55, 5.33, 48.75], [-9.66, 2.55, 48.79], [-0.95, 2.58, 48.97], [-10.55, 1.44, 46.39], [-9.57, 6.62, 46.36], [-8.6, 3.99, 46.38], [-10.56, 5.33, 43.96], [-9.59, 2.68, 43.96], [-0.95, 2.66, 43.96], [-10.56, 1.41, 41.57], [-9.59, 6.6, 41.57], [-8.62, 3.97, 41.57], [-10.56, 5.33, 39.19], [-9.59, 2.68, 39.19], [-0.95, 2.66, 39.19], [-10.56, 1.41, 36.8], [-9.59, 6.6, 36.8], [-8.62, 3.97, 36.8], [-10.56, 5.33, 34.41], [-9.59, 2.68, 34.41], [-0.95, 2.66, 34.41], [-10.56, 1.41, 32.03], [-9.59, 6.6, 32.03], [-8.62, 3.97, 32.03], [-10.6, 5.38, 29.59], [-9.6, 2.67, 29.6], [-0.92, 2.7, 29.57], [-10.3, 1.04, 27.22], [-10.15, 5.94, 26.85], [-8.48, 3.94, 27.34]], "relaxed_positions_A": [[-5.76, 6.18, 7.03], [-2.88, 5.49, 7.6], [-5.78, 1.03, 7.84], [-5.76, 7.28, 8.32], [-4.29, 3.85, 9.13], [-1.46, 3.85, 9.13], [-2.87, 1.53, 9.36], [-1.45, 7.01, 9.29], [-4.3, 7.02, 9.27], [-5.75, 3.64, 10.01], [-11.5, 2.11, 10.77], [-2.87, 5.39, 11.12], [-5.75, 4.82, 11.25], [-2.88, 0.28, 11.69], [-5.75, 7.56, 11.84], [-2.87, 3.01, 12.18], [-2.88, 1.48, 12.91], [-1.48, 5.93, 13.6], [-4.27, 5.93, 13.6], [-5.75, 3.61, 13.75], [-4.27, 1.3, 13.89], [-1.48, 1.3, 13.89], [-2.88, 5.74, 14.58], [-2.88, 4.2, 15.3], [0.0, 7.49, 15.59], [-2.88, 6.95, 15.8], [-5.75, 2.38, 16.2], [-2.88, 1.84, 16.41], [-5.75, 5.14, 16.7], [-5.75, 3.59, 17.42], [-4.35, 0.2, 18.11], [-1.4, 0.2, 18.11], [-2.88, 5.72, 18.26], [-1.4, 3.41, 18.4], [-4.35, 3.41, 18.4], [-5.75, 0.02, 19.09], [-0.08, 6.28, 19.69], [-2.86, 1.79, 20.1], [-5.8, 1.17, 20.4], [-2.89, 4.51, 20.66], [-5.76, 3.99, 20.82], [-2.9, 7.26, 21.22], [-2.89, 5.69, 21.9], [-1.37, 2.47, 22.67], [-4.23, 2.49, 22.63], [-5.41, 7.87, 22.87], [-4.33, 5.51, 22.79], [-1.45, 5.49, 22.79], [-2.81, 2.28, 23.61], [-2.82, 0.69, 24.04], [-0.02, 4.16, 24.59], [-2.75, 3.42, 24.96], [-0.01, 6.18, 7.03], [-8.63, 5.49, 7.6], [-0.03, 1.03, 7.84], [-0.01, 7.28, 8.32], [-10.04, 3.85, 9.13], [-7.21, 3.85, 9.13], [-8.62, 1.53, 9.36], [-7.2, 7.01, 9.29], [-10.05, 7.02, 9.27], [-11.5, 3.64, 10.01], [-5.75, 2.11, 10.77], [-8.62, 5.39, 11.12], [0.0, 4.82, 11.25], [-8.63, 0.28, 11.69], [-11.5, 7.56, 11.84], [-8.62, 3.01, 12.18], [-8.63, 1.48, 12.91], [-7.23, 5.93, 13.6], [-10.03, 5.93, 13.6], [0.0, 3.61, 13.75], [-10.03, 1.3, 13.89], [-7.23, 1.3, 13.89], [-8.63, 5.74, 14.58], [-8.63, 4.2, 15.3], [-5.75, 7.49, 15.59], [-8.63, 6.95, 15.8], [0.0, 2.38, 16.2], [-8.63, 1.84, 16.41], [-11.5, 5.14, 16.7], [0.0, 3.59, 17.42], [-10.1, 0.2, 18.11], [-7.15, 0.2, 18.11], [-8.63, 5.72, 18.26], [-7.15, 3.41, 18.4], [-10.1, 3.41, 18.4], [0.0, 0.02, 19.09], [-5.69, 6.28, 19.69], [-8.63, 1.54, 20.2], [-11.46, 1.17, 20.39], [-8.56, 4.14, 20.95], [-0.01, 4.0, 20.84], [-8.67, 6.81, 20.66], [-8.65, 5.61, 21.87], [-7.4, 2.1, 23.61], [-9.13, 0.2, 23.0], [-0.29, 7.82, 22.91], [-10.14, 5.43, 22.72], [-7.18, 5.66, 22.78], [-8.69, 1.18, 24.26], [-8.26, 0.36, 25.76], [-5.84, 3.98, 24.34], [-10.23, 1.88, 24.8], [-2.81, 0.31, 48.63], [-1.92, 5.37, 48.67], [-4.71, 5.4, 48.85], [-2.81, 4.26, 46.27], [-1.83, 1.6, 46.25], [-0.86, 6.81, 46.26], [-2.82, 0.32, 43.84], [-1.85, 5.5, 43.84], [-4.71, 5.48, 43.84], [-2.82, 4.23, 41.46], [-1.85, 1.58, 41.46], [-0.88, 6.79, 41.46], [-2.82, 0.32, 39.07], [-1.85, 5.5, 39.07], [-4.71, 5.48, 39.07], [-2.82, 4.23, 36.68], [-1.85, 1.58, 36.68], [-0.88, 6.79, 36.68], [-2.82, 0.32, 34.3], [-1.85, 5.5, 34.3], [-4.71, 5.48, 34.3], [-2.82, 4.23, 31.91], [-1.85, 1.58, 31.91], [-0.88, 6.79, 31.91], [-2.83, 0.34, 29.51], [-1.85, 5.5, 29.5], [-4.68, 5.55, 29.59], [-2.92, 4.09, 27.05], [-1.68, 1.5, 27.27], [-1.19, 6.72, 26.88], [-6.64, 2.92, 48.63], [-5.75, 7.98, 48.67], [-8.54, 8.02, 48.85], [-6.64, 6.87, 46.27], [-5.67, 4.21, 46.25], [-4.69, 1.58, 46.26], [-6.65, 2.93, 43.84], [-5.68, 0.28, 43.84], [-8.55, 0.26, 43.84], [-6.65, 6.84, 41.46], [-5.68, 4.19, 41.46], [-4.71, 1.57, 41.46], [-6.65, 2.93, 39.07], [-5.68, 0.28, 39.07], [-8.55, 0.26, 39.07], [-6.65, 6.84, 36.68], [-5.68, 4.19, 36.68], [-4.71, 1.57, 36.68], [-6.65, 2.93, 34.3], [-5.68, 0.28, 34.3], [-8.55, 0.26, 34.3], [-6.65, 6.84, 31.91], [-5.68, 4.19, 31.91], [-4.71, 1.57, 31.91], [-6.66, 2.91, 29.58], [-5.69, 0.27, 29.54], [-8.55, 0.28, 29.6], [-7.03, 7.02, 27.17], [-5.74, 4.35, 27.37], [-4.76, 1.47, 27.11], [-10.48, 5.54, 48.63], [-9.59, 2.76, 48.67], [-0.88, 2.79, 48.85], [-10.48, 1.65, 46.27], [-9.5, 6.82, 46.25], [-8.53, 4.2, 46.26], [-10.49, 5.54, 43.84], [-9.51, 2.89, 43.84], [-0.88, 2.87, 43.84], [-10.49, 1.62, 41.46], [-9.51, 6.8, 41.46], [-8.55, 4.18, 41.46], [-10.49, 5.54, 39.07], [-9.51, 2.89, 39.07], [-0.88, 2.87, 39.07], [-10.49, 1.62, 36.68], [-9.51, 6.8, 36.68], [-8.55, 4.18, 36.68], [-10.49, 5.54, 34.3], [-9.51, 2.89, 34.3], [-0.88, 2.87, 34.3], [-10.49, 1.62, 31.91], [-9.51, 6.8, 31.91], [-8.55, 4.18, 31.91], [-10.46, 5.58, 29.47], [-9.55, 2.86, 29.52], [-0.83, 2.93, 29.48], [-10.14, 1.27, 26.98], [-10.03, 6.16, 26.77], [-8.45, 4.03, 27.14]], "largest_force_eV_per_A": 0.073}, "notes_on_the_results": {"warnings": ["r²SCAN all but closes HoAuSn's gap, so its edges are less sure.", "The joined cell has next to no gap in r²SCAN, so the offsets depend on how the states there are filled.", "The joined cell has rearranged, moving an atom of O in Ba₃V₂O₈ by 2.3 Å, and another search could end elsewhere."]}, "run_times": ["structure search with the learned potential PET-MAD and D3 (194 atoms): 444 s on 16 vCPUs (AMD EPYC).", "r²SCAN+rVV10 potentials and edges of a bulk crystal in our DFT code, 2 runs (3 to 13 atoms): 5 to 6 s each on 16 vCPUs (AMD EPYC).", "HSE06 band edges of a bulk crystal in our DFT code (13 atoms): 21 s on 16 vCPUs (AMD EPYC).", "HSE06 band edges of a bulk crystal in our DFT code (3 atoms): 20 s on 16 vCPUs (AMD EPYC).", "r²SCAN+rVV10 relaxation of a slab in our DFT code, 3 runs (90 to 194 atoms): 85 to 2,650 s each on 16 vCPUs (Intel Xeon).", "r²SCAN+rVV10 single point of a slab in our DFT code, 3 runs (90 to 194 atoms): 103 to 792 s each on 16 vCPUs (Intel Xeon)."]}